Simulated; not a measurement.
{"formula": "Ti6AlAs2", "space_group": "P-62m", "property": "plasma frequency and Fermi velocity", "method": {"name": "r²SCAN", "program": "The DFT code and BoltzTraP2 26.3.1", "known_error": "In our tests on 28 metals, its plasma frequencies missed the measured ones by 13% in the median and were mostly too high, most of all in the magnets Fe and FeSn, at 1.7 and 2.6 times the measured."}, "notes": ["BoltzTraP2 interpolated the bands from 140 irreducible k-points. The sums over the Fermi surface are at 300 K, without spin–orbit coupling. The plasma frequency is Drude's, unscreened. All electrons are taken to have one mean free path λ, which isn't calculated. Correlations that make electrons heavier are left out."], "values": {"plasma_frequency_eV": 2.09, "rms_fermi_velocity_1e5_m_per_s": 2.8, "resistivity_times_mean_free_path_1e-16_ohm_m2": 31.9, "lowest_plasma_frequency_eV": 1.58, "highest_plasma_frequency_eV": 2.86, "resistivity_times_mean_free_path_along_best_axis_1e-16_ohm_m2": 17.3, "resistivity_times_mean_free_path_along_worst_axis_1e-16_ohm_m2": 55.6}, "structure": {"cell": {"a": 6.84, "c": 3.627}, "sites": [["Ti", "3f", 0.4101, 0, 0], ["Ti", "3g", 0.7452, 0, 0.5], ["Al", "1a", 0, 0, 0], ["As", "2d", "1/3", "2/3", 0.5]], "relaxed_in": "r²SCAN", "starting_structure": "a guess, made by putting other elements into a known structure and scaling its cell"}, "ground_state": {"method": "r²SCAN", "program": "dft", "energy_above_hull_meV_per_atom": 38, "magnetic_order": "none"}, "notes_on_the_results": {"notes": ["The plasma frequency is 1.58 eV in the ab plane and 2.86 along c, with a root mean square of 2.09. On their own k-mesh, these sums have 0.35 states per eV and atom at the Fermi level.", "The resistivity times λ is 55.6 × 10⁻¹⁶ Ω m² in the ab plane and 17.3 along c, with a harmonic mean of 31.9."]}, "run_times": {"this_property": ["r²SCAN single point with band energies, 2 runs (9 atoms, 396 k-points): 12 s (bands at 56 k-points) and 17 s (bands at 140 k-points) on 4 vCPUs (AMD EPYC).", "r²SCAN single point with band energies (9 atoms, 396 k-points, bands at 320 k-points): 14 s on 16 vCPUs (AMD EPYC).", "BoltzTraP2, band interpolation and Boltzmann transport, 2 runs (9 atoms): 3 s (6 bands, 56 irreducible k-points) and 3 s (7 bands, 140 irreducible k-points) on 4 vCPUs (AMD EPYC).", "Together these used 6.1 vCPU-minutes."]}}